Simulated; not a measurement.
{"formula": "AgTa4S8", "space_group": "P6_3/mmc", "property": "orbital make-up of the electronic states", "method": {"name": "r²SCAN, with Löwdin's projections of the states", "program": "our DFT code", "known_error": "In our tests on 61 crystals, our DFT code and VASP agreed within 0.05 eV on a centre and 1 point on a share nine times in ten, but another choice of orbitals often changes a share by 10 to 60% of itself, and typically moves a centre by 0.1 eV, or by 0.3 for an early metal's d and 0.7 for a metal's p."}, "notes": ["Our DFT code projects the states on free atoms' orbitals, made orthogonal by Löwdin's method, and our own script averages over energy, so counts and shares are approximate.", "A shell's centre is the mean energy of the middle 80% of its filled states, over all its element's atoms, and its marks are the means around their 10% and 90% points. Its count includes its share of the bonds, so a formally empty shell has one too.", "Energies are from the Fermi level, and states are counted down to −12 eV, or −17 for Ta 5d and S 3p. A shell may have gaps between its marks, so its centre is a mean and needn't be a level. Weight in a distant band can pull a mark far out, and the centre too.", "Densities of states are of both spins, and are converged to about 5%, except beside narrow peaks and in dips. Those at the Fermi level are averaged over about 0.1 eV, so beside a steep edge they take in its tail.", "The rest of the states lies in shells that aren't named, such as most elements' outer s, or in no orbital, as between the atoms. Most metals' empty p shells aren't projected on, so their neighbours' counts and shares take in part of that weight.", "These states are calculated without spin–orbit coupling, which would split Ta 5d."], "structure": {"cell": {"a": 6.705, "c": 13.33}, "sites": [["Ag", "2a", 0, 0, 0], ["Ta", "2b", 0, 0, 0.25], ["Ta", "6h", 0.4921, 0.9842, 0.25], ["S", "4f", "1/3", "2/3", 0.1287], ["S", "12k", 0.1701, 0.3402, 0.6359]], "relaxed_in": "r²SCAN", "starting_structure": "a guess, made by putting other elements into another crystal's structure, and relaxing or resizing it with learned potentials"}, "values": {"filled_shells": {"Ag 4d": {"electrons_per_atom": 9.8, "centre_eV": -3.84, "lower_mark_eV": -5.4, "upper_mark_eV": -2.1}, "Ta 5d": {"electrons_per_atom": 3.9, "centre_eV": null, "lower_mark_eV": null, "upper_mark_eV": -0.3}, "S 3p": {"electrons_per_atom": 4.5, "centre_eV": -3.64, "lower_mark_eV": -5.8, "upper_mark_eV": -1.6}}, "states_at_the_fermi_level_per_eV_per_atom": 0.4, "mean_states_per_eV_per_atom_in_ranges_from_the_fermi_level": {"−1.5 to 0 eV": 0.41, "−0.3 to 0 eV": 0.37, "0 to 0.3 eV": 0.28, "0 to 1.5 eV": 0.15}, "shares_at_the_fermi_level_percent": {"Ta 5d": 70, "S 3p": 22, "Ag 4d": 2, "the rest": 6}, "states_at_the_fermi_level_per_eV_per_atom_of_its_element": {"Ag 4d": 0.11, "Ta 5d": 0.91, "S 3p": 0.14}}, "ground_state": {"method": "r²SCAN", "program": "our DFT code", "energy_above_hull_meV_per_atom": 0, "magnetic_order": "none"}, "notes_on_the_results": {"notes": ["Part of Ta 5d lies far down, among the s bands, which pull its lower mark down to −9.8 eV, and can pull its centre too, which comes out at −3.35 eV, so neither is given as a value.", "Within 1.5 eV of the Fermi level the density of states, per eV and atom and averaged over about 0.1 eV, is highest (1.06) at −0.40 eV. It stays above half of that from −0.53 to −0.28 eV. Within 1.5 eV of the Fermi level it is lowest (0.000) at the upper end of that range."]}, "run_times": {"this_property": ["Our DFT code, r²SCAN single point with density of states (26 atoms, 108 k-points, 720-point k-mesh for the density of states): 31 s on 16 vCPUs (AMD EPYC)."]}}